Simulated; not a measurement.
{"title": "Hf dissolved in ordered Ta₄N₃", "series": ["Guests in ordered Ta₄N₃, on the Ta site", "Hf in conducting nitrides, on a metal's site"], "method": "Plane-wave PAW DFT in our DFT code, in a neutral periodic cell of the ideal crystal, of fixed size, at 0 K, with no zero-point energy or spin–orbit coupling. The learned potential PET-MAD-S 1.6 proposed starting structures, and gives none of the values. r²SCAN relaxed them with quicker settings: a 2×2×2 k-mesh, a smearing of 0.2 eV, coarser grids, larger cores for a host's late metals, and plane waves that fade out around 390 eV. r²SCAN's energies are single points at those structures, on a 6×6×6 mesh (interpolated from a coarser one) with that cutoff at 510 eV and a search for lower electronic and magnetic states, and are extrapolated from a smearing of 0.1 eV to none. PBEsol, RPBE and optB86b-vdW gave single points on the coarse mesh, with spin only where r²SCAN has moments and with those structures stretched to each one's own lattice, and take r²SCAN's correction for the mesh. Tantalum has 13 valence electrons.", "definitions": "A solution energy is that of putting one guest atom in the crystal, and is positive where that costs energy. The guest comes from hexagonal close-packed Hf. A removed host atom joins its own pure element (body-centred cubic Ta; N₂ gas), so energies for different sites aren't for one equilibrium. A relaxation volume is by how much the defect would swell the crystal at a fixed shape (which the bulk modulus also assumes), from the cell's pressure. The strain energy is roughly what that swelling would take off the solution energy, and hasn't been taken off.", "known_errors": "These solution energies haven't been checked against measurements. In tests, a final mesh 1.6 times as dense moved 9 solution energies by 0.03 eV on average (0.9% of their size, and 0.06 eV at most). Cells of twice the size moved 15 solution energies by 0.05 eV on average (1.4% of their size, and 0.19 eV at most). VASP in our DFT code's place moved 9 solution energies by 0.01 eV on average (0.3% of their size, and 0.03 eV at most).", "host": {"name": "ordered Ta₄N₃", "structure": "Nb₄N₃ type, which is rock salt with ordered vacancies on a quarter of the nitrogen sites", "space_group": "I4/mmm (139)", "r²SCAN lattice constants, Å": [4.381, 4.381, 8.578], "r²SCAN bulk modulus, GPa": 324, "supercell": "112 sites, at least 12.26 Å from their images", "formation energy, eV per atom": {"r²SCAN": -1.06, "PBEsol": -1.1, "RPBE": -0.75, "optB86b-vdW": -1.09}, "r²SCAN mean Bader charges, e": {"Ta": 1.41, "N": -1.89}}, "sites": {"on the Ta site": {"solution energy, eV": {"against pure Ta": {"r²SCAN": -1.26, "PBEsol": -1.16, "RPBE": -1.13, "optB86b-vdW": -1.19}}, "agreement": "r²SCAN, PBEsol, RPBE and optB86b-vdW put it from -1.26 to -1.13 eV, a spread of 10% of r²SCAN's value.", "in r²SCAN": {"guest's nearest atoms' distances, Å": {"N": [2.21, 2.21, 2.21, 2.21, 2.26]}, "guest's Bader charge, e": 1.86, "guest's Bader volume, Å³": 11.4, "guest's moment, μB": 0.0, "relaxation volume, Å³": 2.1, "those distances in the perfect crystal, Å": {"N": [2.2, 2.2, 2.2, 2.2, 2.3]}, "guest's distance from the site, Å": 0.07, "largest move of a host atom, Å": 0.04, "strain energy of the fixed cell, eV": 0.0, "atoms around the guest (x y z from it, Å)": "N 2.21 0.00 0.07; N -2.21 0.00 0.07; N 0.00 -2.21 0.07; N 0.00 2.21 0.07; N 0.00 0.00 2.26; Ta -2.23 0.00 -2.08; Ta 2.23 0.00 -2.08; Ta 0.00 -2.23 -2.08; Ta 0.00 2.23 -2.08; Ta 2.20 2.20 0.23; Ta -2.20 -2.20 0.23; Ta 2.20 -2.20 0.23; Ta -2.20 2.20 0.23; Ta 0.00 -2.20 2.23; Ta 0.00 2.20 2.23; Ta 2.20 0.00 2.23; Ta -2.20 0.00 2.23", "each Wyckoff site's energy over the lowest, with the quicker settings, eV": [["4c", 0.65], ["4e", 0.0]]}}}, "notes_on_the_results": {"doubts": ["In r²SCAN this ideal crystal would gain by forming vacancies at any chemical potentials, so a real one probably differs from it, and nothing is given for an equilibrium."]}, "run_times": ["r²SCAN relaxation of the perfect supercell, in our DFT code (112 atoms): 73 s on 16 vCPUs (AMD EPYC).", "r²SCAN single points at the full cutoff, on the fine mesh with a search for lower electronic states, and on the coarse mesh, in our DFT code (112 atoms): 1,028 s on 16 vCPUs (AMD EPYC).", "single points in PBEsol, RPBE, optB86b-vdW, in our DFT code (112 atoms): 108 s on 8 vCPUs (AMD EPYC).", "relaxations of a reference crystal or molecule in each functional, in our DFT code, 8 runs (1 to 7 atoms): 5 to 128 s each on 8 vCPUs (AMD EPYC).", "a search for single sites' forms with the learned potential PET-MAD-S 1.6, which only proposes structures (112 atoms): 361 s on 4 vCPUs (AMD EPYC).", "r²SCAN relaxations of one site, in our DFT code (112 atoms): 291 s on 8 vCPUs (Intel Xeon 6975P-C).", "r²SCAN single points at the full cutoff, on the fine mesh with a search for lower electronic states, and on the coarse mesh, in our DFT code (112 atoms): 44 s on one H100.", "single points in PBEsol, RPBE, optB86b-vdW, in our DFT code (112 atoms): 17 s on one H100."]}